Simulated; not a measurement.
{"formula": "Ba2NiGe3", "space_group": "Fmmm", "property": "Bader charges", "method": {"name": "r²SCAN, with Bader's analysis of the density", "program": "our DFT code", "known_error": "In our tests on over 100 crystals, our DFT code's and VASP's mean charges of an element differed by 0.01 e in the median, and by about 0.3 e at most, in perchlorates, where our DFT code's match a calculation with all the electrons."}, "notes": ["A Bader charge is not an oxidation state: in a salt it's usually smaller, and in an alloy it also counts how the atoms share the space.", "Our own script averages the atoms' charges, and gives any maximum of the density on a bond between two like atoms of a non-metal or metalloid to those atoms.", "Electrons between the atoms, as in an electride, count as an atom's unless the density has a maximum there."], "structure": {"cell": {"a": 8.497, "b": 10.051, "c": 14.756}, "sites": [["Ba", "8f", 0.25, 0.25, 0.25], ["Ba", "8h", 0, 0.2549, 0], ["Ni", "8i", 0, 0, 0.1675], ["Ge", "8i", 0, 0, 0.3264], ["Ge", "16n", 0.2373, 0, 0.0867]], "relaxed_in": "r²SCAN", "starting_structure": "a guess, made by putting other elements into a known structure and scaling its cell"}, "values": {"mean_charges_e": {"Ba": 1.24, "Ni": -0.45, "Ge": -0.68}, "mean_basin_volumes_Å3": {"Ba": 28.0, "Ni": 20.4, "Ge": 27.1}}, "ground_state": {"method": "r²SCAN", "program": "our DFT code", "energy_above_hull_meV_per_atom": 38, "magnetic_order": "none"}, "run_times": {"this_property": ["Our DFT code, r²SCAN single point with Bader charges (12 atoms, 288 k-points): 11 s on 16 vCPUs (AMD EPYC)."]}}